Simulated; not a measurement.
{"formula": "PdPt2Be3", "space_group": "P-3m1", "property": "Bader charges", "method": {"name": "r²SCAN, with Bader's analysis of the density", "program": "our DFT code", "known_error": "In our tests on over 100 crystals, our DFT code's and VASP's mean charges of an element differed by 0.01 e in the median, and by about 0.3 e at most, in perchlorates, where our DFT code's match a calculation with all the electrons."}, "notes": ["A Bader charge is not an oxidation state: in a salt it's usually smaller, and in an alloy it also counts how the atoms share the space.", "Our own script averages the atoms' charges, and gives any maximum of the density on a bond between two like atoms of a non-metal or metalloid to those atoms.", "Electrons between the atoms, as in an electride, count as an atom's unless the density has a maximum there.", "The values leave out spin–orbit coupling."], "values": {"mean_charges_e": {"Pd": -1.03, "Pt": -1.9, "Be": 1.61}, "mean_basin_volumes_Å3": {"Pd": 17.6, "Pt": 21.9, "Be": 2.0}}, "structure": {"cell": {"a": 3.992, "c": 4.897}, "sites": [["Pd", "1a", 0, 0, 0], ["Pt", "2d", "1/3", "2/3", 0.3324], ["Be", "1b", 0, 0, 0.5], ["Be", "2d", "1/3", "2/3", 0.831]], "relaxed_in": "r²SCAN", "starting_structure": "a guess, made by putting other elements into another crystal's structure, and relaxing or resizing it with learned potentials"}, "ground_state": {"method": "r²SCAN", "program": "our DFT code", "energy_above_hull_meV_per_atom": 2, "magnetic_order": "none"}, "run_times": {"this_property": ["Our DFT code, r²SCAN single point with Bader charges (6 atoms, 1,470 k-points): 31 s on 4 vCPUs (Intel Xeon)."]}}